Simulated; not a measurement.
{"formula": "KAl3Ge2O9", "space_group": "P6_3/mmc", "property": "band gap", "method": {"name": "HSE06, without phonons or spin–orbit coupling, but for the values that name the coupling", "program": "dft", "known_error": "In our tests on crystals other than halides to which it gave 4 to 6 eV, HSE06 missed 14 measured band gaps by 0.4 eV on average, nearly always too narrow, and 28 edges of absorption by as much, either way."}, "values": {"band_gap_eV": 5.79, "gap_type": "indirect", "valence_top_at": "H", "conduction_bottom_at": "Γ", "least_direct_gap_eV": 6.08, "least_direct_gap_at": "Γ", "band_gap_with_spin_orbit_eV": 5.79}, "structure": {"cell": {"a": 5.635, "c": 13.649}, "sites": [["K", "2c", "1/3", "2/3", 0.25], ["Al", "6g", 0.5, 0, 0], ["Ge", "4e", 0, 0, 0.1221], ["O", "2b", 0, 0, 0.25], ["O", "4f", "1/3", "2/3", 0.5609], ["O", "12k", 0.1699, 0.3398, 0.0812]], "relaxed_in": "r²SCAN", "starting_structure": "a guess, made by putting other elements into another crystal's structure, and relaxing or resizing it with learned potentials"}, "ground_state": {"method": "r²SCAN", "program": "dft", "energy_above_hull_meV_per_atom": 0, "band_gap_eV": 4.65, "magnetic_order": "none"}, "notes_on_the_results": {"notes": ["Spin–orbit coupling doesn't change the gap in r²SCAN on this structure, and so is taken not to change HSE06's."]}, "run_times": {"this_property": ["HSE06 single point with band energies (30 atoms, 32 k-points, bands at 2 k-points): 46 s on 16 vCPUs (Intel Xeon).", "r²SCAN+SOC single point with band energies (30 atoms, 32 k-points, with a search for the band edges over many further k-points): 18 s on 16 vCPUs (Intel Xeon).", "Together these used 17 vCPU-minutes.", "Of these, the runs added for a study of the band edges with spin–orbit coupling (methods run: r²SCAN+SOC) used 4.8 vCPU-minutes.", "A calculation may also rest on runs that weren't added for it."]}}